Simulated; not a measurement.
{"property": "wetting of a surface by a metal: the energies of its first pseudomorphic layers", "metal": "Cu", "substrate": "TiN(111), with a full layer of O in the places of the next N", "series": ["Whole layers on TiN(111), with a full layer of O in the places of the next N, by the metal", "Whole layers of Cu, by the substrate"], "slab": "The slab was cut from the bulk crystal, with 7 atomic layers, of which 4 are Ti. The lowest 3 are held at the bulk's places. A held layer of O covers its back. Its cell has 9 atoms. The full, ordered layer is an idealised ending.", "method": "Plane-wave PAW DFT, with a dipole correction, a 16×16 k-mesh and 0.15 eV of Gaussian smearing, from which the energies are extrapolated to none. r²SCAN+rVV10 (cutoff 570 eV) chose the structures. PBEsol (510 eV), rev-vdW-DF2 (510 eV) and RPBE (510 eV) relaxed those again wherever they give a value, with no wider search. All are on r²SCAN+rVV10's lattice. In the DFT code each final energy had a search for lower electronic states with collinear spins, which doesn't try every magnetic order. There is no spin–orbit, zero-point or thermal term, and no vibrations were calculated. The free atom is in each method's lowest state, which needn't be the real atom's.", "search": "Each layer has one atom in the face's smallest cell. It was relaxed from several symmetric places on each of the lowest stacks so far. Each method then relaxed the best again from a shifted start with no symmetry, while the other places may be saddles. The face's smallest cell allows nothing with a longer period, such as a slightly denser or looser layer, a dislocation, a ripple, or an alloy or antiferromagnetic order within a layer, any of which could lie lower. The clean face is unreconstructed too, which favours wetting where the real one reconstructs.", "definitions": "A layer's energy is the best stack's with it less the best without it, for each atom, over the unstrained bulk metal. If the first is negative, a whole layer is lower than large islands on this bare surface, so the metal wets it in equilibrium. If it's positive, this pseudomorphic layer alone doesn't wet.", "known_errors": "This method missed our own mark against measurements. In r²SCAN+rVV10 the first layer's sign gave the observed growth in 29 of 35 pairs, and wrongly said 'wets' in 1 and 'does not wet' in 5, while guessing that metals alone are wetted gets 29. Most of the latter misses are cobalt's. Real growth needn't be in equilibrium, and no nitride or carbide was among those pairs. On twelve of their own faces, metals' layers, which should be zero, were within 0.04 eV of it (about 1% of their cohesive energies). The smallest cell can hold a layer that isn't stable. ", "layers'_energies_over_the_bulk_metal_eV": {"layer 1": {"r²SCAN+rVV10": 1.48, "PBEsol": 1.5, "rev-vdW-DF2": 1.24, "RPBE": 1.21}, "layer 2": {"r²SCAN+rVV10": 0.01, "PBEsol": 0.02, "rev-vdW-DF2": 0.01, "RPBE": -0.03}, "layer 3": {"r²SCAN+rVV10": 0.39, "PBEsol": 0.38, "rev-vdW-DF2": 0.29, "RPBE": 0.22}}, "agreement_on_the_sign": {"layer 1": "all 4 methods agree", "layer 2": "too close to tell, as a value is within 0.04 eV of zero", "layer 3": "all 4 methods agree"}, "first_layer's_change_of_the_surface_energy_J_per_m2": {"r²SCAN+rVV10": 3.06, "PBEsol": 3.11, "rev-vdW-DF2": 2.58, "RPBE": 2.51}, "first_layer's_binding_against_free_atoms_eV": {"r²SCAN+rVV10": 2.66, "PBEsol": 2.58, "rev-vdW-DF2": 2.36, "RPBE": 1.83}, "free_atom's_unpaired_electrons": {"r²SCAN+rVV10": 1.0, "PBEsol": 1.0, "rev-vdW-DF2": 1.0, "RPBE": 1.0}, "bulk_metal_cohesive_energy_eV": {"r²SCAN+rVV10": 4.14, "PBEsol": 4.08, "rev-vdW-DF2": 3.6, "RPBE": 3.04}, "in_r²SCAN+rVV10": {"surface_cell_ang": [[2.587, -1.494], [0.0, 2.987]], "bulk_metal": "fcc, with a = 3.561 Å", "principal_strains_of_the_layers_percent": {"against its own fcc (111)": [18.6, 18.6]}, "clean_slab": {"work_function_eV": 5.64}, "with 1 layer": {"neighbours_beneath_from_the_first_layer_up": ["1 O at 1.97 Å, and straight above O at a depth of 1.97 Å"], "top_layer's_other_places_over_this_one_eV": {"3 O at 2.83 Å and 1 Ti at 3.23 Å, and straight above Ti at a depth of 3.23 Å": 0.32}, "bader_charges_from_the_first_layer_up_e": [0.22], "Hirshfeld_moments_from_the_first_layer_up_muB": [0.0], "top_layer's_d_band_centre_within_-10_to_8_eV_of_the_Fermi_level_eV": -1.76, "work_function_eV": 5.12, "atoms_ang": ["O 0.000 0.000 2.000", "Ti 1.725 0.000 2.950", "N 0.862 1.494 4.170", "Ti 0.000 0.000 5.389", "N 1.724 0.000 6.612", "Ti 0.862 1.494 7.831", "N 0.000 0.000 9.056", "Ti 1.725 0.000 10.253", "O 0.862 1.494 11.305", "Cu 3.450 -2.988 13.272"]}, "with 2 layers": {"neighbours_beneath_from_the_first_layer_up": ["1 O at 1.93 Å, and straight above O at a depth of 1.93 Å", "1 Cu at 2.38 Å and 2 Cu at 2.39 Å, and straight above N at a depth of 5.83 Å"], "bader_charges_from_the_first_layer_up_e": [0.26, -0.01], "Hirshfeld_moments_from_the_first_layer_up_muB": [0.0, 0.0], "top_layer's_d_band_centre_within_-10_to_8_eV_of_the_Fermi_level_eV": -2.2, "work_function_eV": 4.06, "atoms_ang": ["O 0.000 0.000 2.000", "Ti 1.725 0.000 2.950", "N 0.862 1.494 4.170", "Ti 0.000 0.000 5.389", "N 1.725 0.000 6.612", "Ti 0.862 1.494 7.842", "N 0.000 0.000 9.064", "Ti 1.725 0.001 10.246", "O 0.862 1.494 11.317", "Cu 3.448 -2.985 13.245", "Cu 5.172 -5.972 14.893"]}, "with 3 layers": {"neighbours_beneath_from_the_first_layer_up": ["1 O at 1.95 Å, and straight above O at a depth of 1.95 Å", "3 Cu at 2.45 Å, and straight above N at a depth of 5.94 Å", "3 Cu at 2.43 Å, and straight above Ti at a depth of 6.46 Å"], "bader_charges_from_the_first_layer_up_e": [0.23, 0.03, -0.02], "Hirshfeld_moments_from_the_first_layer_up_muB": [0.0, 0.0, 0.0], "top_layer's_d_band_centre_within_-10_to_8_eV_of_the_Fermi_level_eV": -2.12, "work_function_eV": 4.35, "atoms_ang": ["O 0.000 0.000 2.000", "Ti 1.725 0.000 2.950", "N 0.862 1.494 4.170", "Ti 0.000 0.000 5.389", "N 1.724 0.000 6.612", "Ti 0.862 1.494 7.835", "N 0.000 0.000 9.060", "Ti 1.724 0.000 10.246", "O 0.862 1.494 11.308", "Cu 3.448 -2.986 13.260", "Cu 5.172 -5.973 14.998", "Cu 6.897 -8.960 16.705"]}}, "run_times": ["r²SCAN+rVV10 relaxation of a clean slab (9 atoms): 68 s on 16 vCPUs (AMD EPYC).", "r²SCAN+rVV10 relaxation of whole layers, with the search for lower states, in the DFT code, 17 runs (10 to 12 atoms): 72 to 254 s each on 8 vCPUs (AMD EPYC).", "r²SCAN+rVV10 relaxation of whole layers from a shifted start, with no symmetry, in the DFT code, 3 runs (10 to 12 atoms): 42 to 49 s each on 8 vCPUs (AMD EPYC).", "PBEsol relaxation of a clean slab (9 atoms): 6 s on 16 vCPUs (AMD EPYC).", "PBEsol relaxation of whole layers, with the search for lower states, in the DFT code, 3 runs (10 to 12 atoms): 59 to 93 s each on 8 vCPUs (AMD EPYC).", "PBEsol relaxation of whole layers from a shifted start, with no symmetry, in the DFT code, 3 runs (10 to 12 atoms): 29 to 34 s each on 8 vCPUs (AMD EPYC).", "rev-vdW-DF2 relaxation of a clean slab (9 atoms): 8 s on 16 vCPUs (AMD EPYC).", "rev-vdW-DF2 relaxation of whole layers, with the search for lower states, in the DFT code, 3 runs (10 to 12 atoms): 85 to 101 s each on 8 vCPUs (AMD EPYC).", "rev-vdW-DF2 relaxation of whole layers from a shifted start, with no symmetry, in the DFT code, 3 runs (10 to 12 atoms): 29 to 47 s each on 8 vCPUs (AMD EPYC).", "RPBE relaxation of a clean slab (9 atoms): 7 s on 16 vCPUs (AMD EPYC).", "RPBE relaxation of whole layers, with the search for lower states, in the DFT code, 3 runs (10 to 12 atoms): 87 to 98 s each on 8 vCPUs (AMD EPYC).", "RPBE relaxation of whole layers from a shifted start, with no symmetry, in the DFT code, 3 runs (10 to 12 atoms): 33 to 38 s each on 8 vCPUs (AMD EPYC).", "r²SCAN+rVV10 single point of a clean slab, with the search for lower states, in the DFT code (9 atoms): 57 s on 16 vCPUs (AMD EPYC).", "r²SCAN+rVV10 states of a free atom in the DFT code (1 atoms): 40 s on 8 vCPUs (AMD EPYC).", "r²SCAN+rVV10 relaxation of a bulk metal in the DFT code (1 atoms): 10 s on 8 vCPUs (AMD EPYC).", "PBEsol single point of a clean slab, with the search for lower states, in the DFT code (9 atoms): 28 s on 16 vCPUs (AMD EPYC).", "PBEsol states of a free atom in the DFT code (1 atoms): 11 s on 8 vCPUs (AMD EPYC).", "PBEsol relaxation of a bulk metal in the DFT code (1 atoms): 8 s on 8 vCPUs (AMD EPYC).", "rev-vdW-DF2 single point of a clean slab, with the search for lower states, in the DFT code (9 atoms): 32 s on 16 vCPUs (AMD EPYC).", "rev-vdW-DF2 states of a free atom in the DFT code (1 atoms): 20 s on 8 vCPUs (AMD EPYC).", "rev-vdW-DF2 relaxation of a bulk metal in the DFT code (1 atoms): 8 s on 8 vCPUs (AMD EPYC).", "RPBE single point of a clean slab, with the search for lower states, in the DFT code (9 atoms): 29 s on 16 vCPUs (AMD EPYC).", "RPBE states of a free atom in the DFT code (1 atoms): 12 s on 8 vCPUs (AMD EPYC).", "RPBE relaxation of a bulk metal in the DFT code (1 atoms): 8 s on 8 vCPUs (AMD EPYC)."]}